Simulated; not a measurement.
{"material": "Pnnm FeP₂(010) on P3₁21 AlAsO₄(01-12)", "family": "junctions of semiconductors and insulators", "design": {"substrate": "AlAsO4", "film": "FeP2", "fit": 1}, "method": "One abrupt interface between two stoichiometric slabs in vacuum, at 0 K, with the film strained to the substrate. Indices are on the axes of each space group's standard setting. Each crystal was relaxed beforehand in r²SCAN+rVV10 in VASP. The learned potential PET-MAD ranked its faces and endings, and with D3 chose the arrangement, and but for magnetic metals and some other magnets set the film's thinning and inner displacements and each slab's far face, which DFT holds as they are. r²SCAN+rVV10 in our DFT code (PAW, 480 eV, dipole correction) relaxed up to 6 Å on each side of the interface, and the same atoms of each slab alone, for up to three pairs of endings. The values are those of the pair with the highest work of separation less the cost of its two cuts, which is the potential's less what the bare slabs gain in DFT. That pair's bare substrate is then looked up in a table, made once beforehand, of the slabs that this library's calculations relaxed for the same cut of that face. The lowest in the same cell and on the same k-mesh is taken, unless one on another mesh, or in a smaller cell that tiles this one, is clearly lower. Any with more paired anions is passed over. The table's slab is run as it stands, in this cell and on this k-mesh, and here it's 0.44 J/m² lower than the search's own. So the work of separation, the substrate's bare levels and the dipole are that slab's. The bare film is the search's own, and may not be its lowest. The field that carries the joined cell's band edges to the interface is still fitted with the search's own slab. Band edges are those of the unstrained bulk crystals in HSE06, plus any spin–orbit shift, lined up by the atoms' potentials in each slab's middle, and followed to the interface along any field there. The spin–orbit shifts of AlAsO₄ are from r²SCAN in VASP.", "check_against_measurements": {"summary": "The valence offsets were compared with published measurements on 103 pairs, whatever face was measured, and the conduction offsets on 40, many of them derived from measured gaps. They were 0.91 and 0.93 eV off (root mean square). Half of the valence offsets were within 0.38 eV, but 19 missed by over 1 eV, and the worst by 3.9 eV. Sorted afterwards, those with a face that is said to be made neutral by a partly filled plane, or with a warning of a field, did no better than predicting no change, and those with a gap of over 6 eV were about 1.2 eV off. The work and the dipole are unchecked. About a fifth of the library was added after this comparison: most of its magnets, ordered alloys and semimetals, every crystal of over 24 atoms, and those with Pr, Nd or a noble gas.", "properties": {"valence offset": {"bar": "missed, with a mean error in a change of 0.92 eV, against a bar of 0.35 and 1.76 for predicting no change", "least_change_taken_as_resolved": "0.95 eV"}, "conduction offset": {"bar": "missed, with a mean error in a change of 0.70 eV, against a bar of 0.35 and 1.42 for predicting no change", "least_change_taken_as_resolved": "0.95 eV"}}}, "warnings": ["Nothing tests how far the two crystals would react in time, or whether this interface could be grown. Other faces, endings or oxygen contents can give very different values."], "caution": "Some of these results are doubtful; see the notes after them.", "substrate": {"formula": "AlAsO4", "space_group": "P3_121", "lattice_lengths_A": [4.959, 4.959, 11.207], "face": "(01-12)", "cells_in_the_ending": 1, "outer_planes_before_relaxing": "O₂, AlAsO₂ at 0.9 Å, AlAsO₄ at 1.4 Å, AlAsO₂ at 1.8 Å", "on_the_relaxed_bare_face": "each element's outermost atom lies at a depth of 0.0 Å for O, 1.1 Å for As and 1.1 Å for Al", "hse06_gap_eV": 6.23, "r2scan_rvv10_gap_without_spin_orbit_coupling_eV": 4.91, "spin_orbit_coupling_included": true, "bare_ionisation_energy_eV": 9.4, "bare_electron_affinity_eV": 3.17}, "film": {"formula": "FeP2", "space_group": "Pnnm", "lattice_lengths_A": [4.918, 5.621, 2.711], "face": "(010)", "cells_in_the_ending": 1, "outer_planes_before_relaxing": "P, Fe at 0.7 Å, P at 1.5 Å, P at 2.8 Å", "on_the_relaxed_bare_face": "each element's outermost atom lies at a depth of 0.0 Å for P and 0.9 Å for Fe", "note": "The lattice lengths are the unstrained crystal's, and the bare levels the strained film's.", "hse06_gap_eV": 1.53, "r2scan_rvv10_gap_without_spin_orbit_coupling_eV": 0.68, "spin_orbit_coupling_included": false, "bare_ionisation_energy_eV": 6.48, "bare_electron_affinity_eV": 4.95}, "fit": "5 cells of FeP₂(010) on 1 of AlAsO₄(01-12), with [100] along [2-1-10], in 70.0 Å² and 228 atoms; the film is strained by +4.2% and +0.8% in the plane and −0.6% along its normal", "values": {"valence_offset_eV": 2.97, "conduction_offset_eV": -1.72, "work_of_separation_J_per_m2": 1.19, "shortest_distance_across_A": 1.54, "interface_dipole_eV": 0.06, "alignment": "straddling (type I), with the lower conduction edge in FeP₂ and the higher valence edge in FeP₂"}, "standard_errors": {}, "definitions": {"valence_offset_eV": "The film's valence edge less the substrate's.", "conduction_offset_eV": "The film's conduction edge less the substrate's.", "work_of_separation_J_per_m2": "The energy to part the interface into two relaxed slabs, with the film still strained.", "shortest_distance_across_A": "The shortest distance between an atom of the substrate and one of the film.", "interface_dipole_eV": "How far joining raises the film's levels against the substrate's, from where a common vacuum level puts them."}, "search": ["the learned potential PET-MAD, with D3's dispersion, relaxed 32 placings, and has a work of separation of 1.75 J/m² for this one, against its own bare slabs", "AlAsO₄ ends, before relaxing and in one cell of its face, in O₂, AlAsO₂ at 0.9 Å, AlAsO₄ at 1.4 Å, AlAsO₂ at 1.8 Å", "FeP₂ ends, before relaxing and in one cell of its face, in P, Fe at 0.7 Å, P at 1.5 Å, P at 2.8 Å"], "other_endings": [], "bonding": "shortest distance across 1.54 Å (P–O, the film's atom first); contacts within 1.17 times their covalent radii and 0.7 Å of both atoms' shortest: P–O 2.9 per nm² at 1.54–1.91 Å, Fe–O 1.4 per nm² at 2.04 Å, P–Al 1.4 per nm² at 2.37 Å, Fe–As 1.4 per nm² at 2.63 Å", "structure": {"cell_A": [[4.959, 0.0, 0.0], [0.0, 14.119, 0.0], [0.0, 0.0, 56.0]], "symbols": "O O O O Al As O O Al As O O As Al O O O O O O O O Al As O O Al As O O As Al O O O O O O O O Al As O O Al As O O As Al O O O O O O O O Al As O O Al As O O As Al O O O O O O O O Al As O O Al As O O As Al O O O O O O O O Al As O O Al As O O As Al O O O O P Fe P P Fe P P Fe P P Fe P P Fe P P Fe P P Fe P P Fe P P Fe P P Fe P P Fe P P Fe P P Fe P P Fe P P Fe P P Fe P P Fe P P Fe P P Fe P P Fe P P Fe P P Fe P P Fe P P Fe P P Fe P P Fe P P Fe P P Fe P P Fe P P Fe P P Fe P P Fe P P Fe P P Fe P P Fe P P Fe P P Fe P P Fe P P Fe P P Fe P", "substrate_atoms": 108, "positions_from_the_learned_potential_A": [[2.09, 3.02, 7.61], [3.46, 9.32, 7.14], [4.76, 0.7, 8.05], [1.51, 7.55, 8.06], [1.63, 11.78, 9.33], [3.17, 4.16, 8.45], [4.28, 5.43, 8.04], [2.53, 13.11, 8.59], [0.73, 2.21, 8.53], [2.61, 8.8, 8.42], [1.95, 4.91, 9.31], [0.01, 12.18, 8.91], [4.09, 13.6, 9.0], [0.78, 6.21, 8.9], [1.78, 10.09, 9.24], [4.28, 3.1, 9.15], [3.57, 8.3, 9.77], [1.46, 1.61, 10.0], [3.97, 13.97, 10.66], [0.97, 6.86, 10.55], [1.8, 12.07, 11.3], [4.24, 5.04, 11.47], [3.61, 8.93, 11.38], [1.12, 1.99, 11.6], [1.93, 3.4, 11.97], [4.55, 10.47, 11.7], [2.82, 13.52, 11.89], [0.22, 6.35, 11.94], [4.49, 2.2, 12.03], [2.07, 9.42, 12.09], [1.11, 10.76, 12.32], [3.6, 3.69, 12.33], [4.24, 7.65, 12.4], [1.72, 0.65, 12.41], [1.24, 5.97, 13.24], [3.72, 13.05, 13.31], [1.24, 11.16, 13.95], [3.72, 4.12, 14.03], [4.2, 9.44, 14.85], [1.76, 2.45, 14.87], [1.12, 6.4, 14.93], [3.59, 13.46, 14.94], [4.44, 0.77, 15.24], [2.0, 7.89, 15.26], [0.24, 10.8, 15.34], [2.73, 3.74, 15.34], [2.0, 13.72, 15.41], [4.44, 6.72, 15.44], [3.59, 8.15, 15.73], [1.12, 1.08, 15.74], [1.76, 5.04, 15.81], [4.2, 12.16, 15.82], [3.72, 3.36, 16.64], [1.24, 10.44, 16.72], [3.72, 8.55, 17.36], [1.24, 1.51, 17.44], [1.72, 6.83, 18.26], [4.24, 13.95, 18.27], [3.6, 3.79, 18.34], [1.11, 10.84, 18.35], [1.96, 12.27, 18.64], [4.48, 5.27, 18.67], [2.72, 8.19, 18.74], [0.25, 1.13, 18.74], [4.48, 11.1, 18.82], [1.96, 4.1, 18.84], [1.11, 5.53, 19.14], [3.6, 12.59, 19.15], [4.24, 2.42, 19.22], [1.72, 9.55, 19.23], [1.24, 0.75, 20.05], [3.72, 7.83, 20.13], [1.24, 5.94, 20.77], [3.72, 13.02, 20.84], [4.18, 4.23, 21.6], [1.76, 11.38, 21.66], [1.1, 1.18, 21.73], [3.6, 8.24, 21.74], [4.44, 9.67, 22.03], [1.97, 2.68, 22.03], [0.21, 5.58, 22.11], [2.73, 12.66, 22.16], [2.03, 8.52, 22.29], [4.41, 1.51, 22.22], [3.56, 2.93, 22.45], [1.12, 10.01, 22.5], [1.77, 13.95, 22.62], [4.2, 6.95, 22.63], [3.59, 12.22, 23.55], [1.31, 5.24, 23.45], [3.66, 3.39, 24.07], [1.13, 10.55, 24.21], [1.72, 1.49, 25.09], [4.22, 8.75, 24.94], [3.56, 12.74, 25.23], [1.09, 5.57, 25.07], [1.9, 6.97, 25.58], [4.66, 14.03, 25.46], [2.64, 2.91, 25.39], [0.34, 9.91, 25.52], [4.42, 5.88, 25.37], [2.04, 13.03, 26.04], [1.13, 0.4, 26.28], [3.58, 7.36, 25.82], [4.16, 11.16, 26.23], [1.62, 4.25, 25.99], [1.4, 9.56, 26.75], [3.74, 2.53, 26.67], [1.67, 12.32, 48.86], [3.22, 13.73, 48.11], [4.86, 12.32, 47.49], [2.44, 13.73, 46.12], [0.82, 12.32, 45.42], [4.17, 13.73, 44.7], [1.68, 12.31, 43.37], [3.3, 13.73, 42.65], [4.92, 12.32, 41.92], [2.44, 13.73, 40.58], [0.82, 12.31, 39.85], [4.16, 13.73, 39.13], [1.68, 12.31, 37.79], [3.3, 13.73, 37.06], [4.92, 12.32, 36.33], [2.44, 13.73, 35.0], [0.82, 12.31, 34.27], [4.16, 13.73, 33.54], [1.7, 12.31, 32.23], [3.29, 13.73, 31.51], [4.93, 12.31, 30.82], [2.35, 13.72, 29.51], [0.77, 12.33, 28.86], [4.1, 13.63, 28.22], [1.67, 1.03, 48.86], [3.22, 2.43, 48.11], [4.86, 1.02, 47.49], [2.44, 2.43, 46.12], [0.82, 1.02, 45.42], [4.17, 2.43, 44.7], [1.68, 1.02, 43.37], [3.3, 2.43, 42.65], [4.92, 1.02, 41.92], [2.44, 2.43, 40.58], [0.82, 1.02, 39.85], [4.16, 2.43, 39.13], [1.68, 1.02, 37.79], [3.3, 2.43, 37.06], [4.92, 1.02, 36.33], [2.44, 2.43, 35.0], [0.82, 1.02, 34.27], [4.16, 2.43, 33.54], [1.67, 1.02, 32.21], [3.3, 2.42, 31.48], [4.91, 1.02, 30.76], [2.39, 2.43, 29.43], [0.75, 0.94, 28.68], [4.18, 2.46, 28.15], [1.67, 3.85, 48.86], [3.22, 5.26, 48.11], [4.86, 3.85, 47.49], [2.44, 5.26, 46.12], [0.82, 3.84, 45.42], [4.17, 5.26, 44.7], [1.68, 3.84, 43.37], [3.3, 5.26, 42.65], [4.92, 3.84, 41.92], [2.44, 5.25, 40.58], [0.82, 3.84, 39.85], [4.16, 5.25, 39.13], [1.68, 3.84, 37.79], [3.3, 5.26, 37.06], [4.92, 3.84, 36.33], [2.44, 5.25, 35.0], [0.82, 3.84, 34.27], [4.16, 5.25, 33.54], [1.69, 3.84, 32.22], [3.3, 5.25, 31.51], [4.92, 3.84, 30.79], [2.39, 5.27, 29.47], [0.77, 3.9, 28.8], [4.16, 5.3, 28.17], [1.67, 6.67, 48.86], [3.22, 8.08, 48.11], [4.86, 6.67, 47.49], [2.44, 8.08, 46.12], [0.82, 6.67, 45.42], [4.17, 8.08, 44.7], [1.68, 6.67, 43.37], [3.3, 8.08, 42.65], [4.92, 6.67, 41.92], [2.44, 8.08, 40.58], [0.82, 6.66, 39.85], [4.16, 8.08, 39.13], [1.68, 6.67, 37.79], [3.3, 8.08, 37.06], [4.92, 6.67, 36.33], [2.44, 8.08, 35.0], [0.82, 6.66, 34.27], [4.16, 8.08, 33.54], [1.7, 6.67, 32.24], [3.29, 8.09, 31.49], [4.92, 6.68, 30.83], [2.4, 8.07, 29.43], [0.76, 6.65, 28.87], [4.1, 7.97, 28.05], [1.67, 9.5, 48.86], [3.22, 10.9, 48.11], [4.86, 9.49, 47.49], [2.44, 10.9, 46.12], [0.82, 9.49, 45.42], [4.17, 10.9, 44.7], [1.68, 9.49, 43.37], [3.3, 10.9, 42.65], [4.92, 9.49, 41.92], [2.44, 10.9, 40.58], [0.82, 9.49, 39.85], [4.16, 10.9, 39.13], [1.68, 9.49, 37.79], [3.3, 10.9, 37.06], [4.92, 9.49, 36.33], [2.44, 10.9, 35.0], [0.82, 9.49, 34.27], [4.16, 10.9, 33.54], [1.67, 9.49, 32.19], [3.31, 10.9, 31.46], [4.92, 9.49, 30.74], [2.38, 10.9, 29.39], [0.74, 9.51, 28.67], [4.19, 11.02, 28.06]], "relaxed_positions_A": [[2.09, 3.02, 7.61], [3.46, 9.32, 7.14], [4.76, 0.7, 8.05], [1.51, 7.55, 8.06], [1.63, 11.78, 9.33], [3.17, 4.16, 8.45], [4.28, 5.43, 8.04], [2.53, 13.11, 8.59], [0.73, 2.21, 8.53], [2.61, 8.8, 8.42], [1.95, 4.91, 9.31], [0.01, 12.18, 8.91], [4.09, 13.6, 9.0], [0.78, 6.21, 8.9], [1.78, 10.09, 9.24], [4.28, 3.1, 9.15], [3.57, 8.3, 9.77], [1.46, 1.61, 10.0], [3.97, 13.97, 10.66], [0.97, 6.86, 10.55], [1.8, 12.07, 11.3], [4.24, 5.04, 11.47], [3.61, 8.93, 11.38], [1.12, 1.99, 11.6], [1.93, 3.4, 11.97], [4.55, 10.47, 11.7], [2.82, 13.52, 11.89], [0.22, 6.35, 11.94], [4.49, 2.2, 12.03], [2.07, 9.42, 12.09], [1.11, 10.76, 12.32], [3.6, 3.69, 12.33], [4.24, 7.65, 12.4], [1.72, 0.65, 12.41], [1.24, 5.97, 13.24], [3.72, 13.05, 13.31], [1.24, 11.16, 13.95], [3.72, 4.12, 14.03], [4.2, 9.44, 14.85], [1.76, 2.45, 14.87], [1.12, 6.4, 14.93], [3.59, 13.46, 14.94], [4.44, 0.77, 15.24], [2.0, 7.89, 15.26], [0.24, 10.8, 15.34], [2.73, 3.74, 15.34], [2.0, 13.72, 15.41], [4.44, 6.72, 15.44], [3.59, 8.15, 15.73], [1.12, 1.08, 15.74], [1.76, 5.04, 15.81], [4.2, 12.16, 15.82], [3.72, 3.36, 16.64], [1.24, 10.44, 16.72], [3.72, 8.55, 17.36], [1.24, 1.51, 17.44], [1.72, 6.83, 18.26], [4.24, 13.95, 18.27], [3.6, 3.79, 18.34], [1.11, 10.84, 18.35], [1.96, 12.27, 18.64], [4.48, 5.27, 18.67], [2.72, 8.19, 18.74], [0.25, 1.13, 18.74], [4.48, 11.1, 18.82], [1.96, 4.1, 18.84], [1.11, 5.53, 19.14], [3.6, 12.59, 19.15], [4.24, 2.42, 19.22], [1.72, 9.55, 19.23], [1.24, 0.75, 20.05], [3.72, 7.83, 20.13], [1.24, 5.94, 20.77], [3.72, 13.02, 20.84], [4.19, 4.24, 21.63], [1.76, 11.37, 21.64], [1.11, 1.18, 21.75], [3.6, 8.26, 21.74], [4.45, 9.68, 21.99], [1.99, 2.68, 22.02], [0.22, 5.59, 22.13], [2.73, 12.64, 22.16], [2.03, 8.54, 22.27], [4.42, 1.52, 22.19], [3.57, 2.94, 22.47], [1.11, 10.02, 22.51], [1.78, 13.94, 22.61], [4.21, 6.97, 22.62], [3.58, 12.19, 23.54], [1.36, 5.27, 23.43], [3.67, 3.35, 24.1], [1.11, 10.55, 24.21], [1.64, 1.52, 25.02], [4.21, 8.78, 24.99], [3.49, 12.75, 25.23], [1.13, 5.6, 25.05], [1.95, 6.98, 25.58], [4.56, 14.11, 25.28], [2.61, 2.89, 25.4], [0.31, 9.96, 25.54], [4.47, 5.94, 25.28], [1.89, 13.01, 25.86], [1.02, 0.39, 26.16], [3.63, 7.36, 25.88], [4.14, 11.22, 26.2], [1.61, 4.25, 25.94], [1.38, 9.63, 26.77], [3.62, 2.39, 26.71], [1.55, 12.23, 48.92], [3.1, 13.63, 48.17], [4.74, 12.22, 47.56], [2.32, 13.63, 46.19], [0.71, 12.22, 45.49], [4.06, 13.63, 44.77], [1.56, 12.22, 43.44], [3.19, 13.63, 42.72], [4.8, 12.22, 41.99], [2.33, 13.63, 40.65], [0.7, 12.22, 39.92], [4.04, 13.63, 39.2], [1.56, 12.22, 37.85], [3.19, 13.63, 37.13], [4.8, 12.22, 36.4], [2.33, 13.63, 35.06], [0.7, 12.22, 34.34], [4.04, 13.63, 33.61], [1.59, 12.22, 32.28], [3.18, 13.65, 31.57], [4.82, 12.26, 30.86], [2.31, 13.66, 29.53], [0.67, 12.33, 28.89], [3.97, 13.57, 28.11], [1.55, 0.93, 48.92], [3.1, 2.34, 48.17], [4.74, 0.93, 47.56], [2.32, 2.34, 46.19], [0.71, 0.92, 45.49], [4.06, 2.34, 44.77], [1.56, 0.92, 43.44], [3.19, 2.34, 42.72], [4.8, 0.93, 41.99], [2.33, 2.34, 40.65], [0.7, 0.92, 39.92], [4.04, 2.34, 39.2], [1.56, 0.92, 37.85], [3.19, 2.34, 37.13], [4.8, 0.93, 36.4], [2.33, 2.34, 35.06], [0.7, 0.92, 34.34], [4.04, 2.34, 33.61], [1.57, 0.93, 32.28], [3.2, 2.3, 31.54], [4.81, 0.91, 30.81], [2.28, 2.29, 29.48], [0.63, 0.86, 28.72], [4.06, 2.33, 28.19], [1.55, 3.75, 48.92], [3.1, 5.16, 48.17], [4.74, 3.75, 47.56], [2.32, 5.16, 46.19], [0.71, 3.75, 45.49], [4.06, 5.16, 44.77], [1.56, 3.75, 43.44], [3.19, 5.16, 42.72], [4.8, 3.75, 41.99], [2.33, 5.16, 40.65], [0.7, 3.75, 39.92], [4.04, 5.16, 39.2], [1.56, 3.75, 37.85], [3.19, 5.16, 37.13], [4.8, 3.75, 36.4], [2.33, 5.16, 35.06], [0.7, 3.75, 34.34], [4.04, 5.16, 33.61], [1.58, 3.74, 32.28], [3.19, 5.11, 31.57], [4.81, 3.71, 30.85], [2.35, 5.07, 29.51], [0.66, 3.66, 28.87], [4.05, 5.07, 28.09], [1.55, 6.58, 48.92], [3.1, 7.98, 48.17], [4.74, 6.58, 47.56], [2.32, 7.98, 46.19], [0.71, 6.57, 45.49], [4.06, 7.98, 44.77], [1.56, 6.57, 43.44], [3.19, 7.98, 42.72], [4.8, 6.57, 41.99], [2.33, 7.98, 40.65], [0.7, 6.57, 39.92], [4.04, 7.98, 39.2], [1.56, 6.57, 37.85], [3.19, 7.98, 37.13], [4.8, 6.57, 36.4], [2.33, 7.98, 35.06], [0.7, 6.57, 34.34], [4.04, 7.98, 33.61], [1.59, 6.57, 32.27], [3.19, 8.0, 31.5], [4.83, 6.53, 30.83], [2.26, 7.96, 29.37], [0.67, 6.28, 28.91], [4.14, 7.87, 28.14], [1.55, 9.4, 48.92], [3.1, 10.81, 48.17], [4.74, 9.4, 47.56], [2.32, 10.81, 46.19], [0.71, 9.4, 45.49], [4.06, 10.81, 44.77], [1.56, 9.39, 43.44], [3.19, 10.81, 42.72], [4.8, 9.4, 41.99], [2.33, 10.81, 40.65], [0.7, 9.39, 39.92], [4.04, 10.81, 39.2], [1.56, 9.39, 37.85], [3.19, 10.81, 37.13], [4.8, 9.4, 36.4], [2.33, 10.81, 35.06], [0.7, 9.39, 34.34], [4.04, 10.81, 33.61], [1.57, 9.39, 32.22], [3.21, 10.83, 31.49], [4.81, 9.42, 30.73], [2.25, 10.86, 29.42], [0.64, 9.64, 28.67], [4.09, 11.03, 28.1]], "largest_force_eV_per_A": 0.04}, "notes_on_the_results": {"warnings": ["Alone, the slab of AlAsO₄ has states deep in its gap, as a face that isn't fully reconstructed does. Its bare levels, the dipole and the work may therefore be far from a real surface's, and so may the line-up where the crystals hardly bond.", "Alone, the slab of FeP₂ has states deep in its gap, as a face that isn't fully reconstructed does. Its bare levels, the dipole and the work may therefore be far from a real surface's, and so may the line-up where the crystals hardly bond.", "The joined cell has next to no gap in r²SCAN, so the offsets depend on how the states there are filled.", "Alone, the slab of AlAsO₄ has rearranged, moving an atom of O by 2.2 Å. Its bare levels are that slab's, and the work is measured against it.", "The method joins the film to the table's slab again only where under 0.5 J/m² of work is left, so this joined cell is the search's own, and may not be the lowest. A lower one would have a higher work, and could have another line-up and dipole.", "The comparison with measurements had each search's own bare slabs and joined cell, so it doesn't test a work that is found this way.", "The comparison with measurements had no search of the whole zone, and took every spin–orbit shift from r²SCAN, so it doesn't test how the edges of FeP₂ are found here."]}, "run_times": ["structure search with the learned potential PET-MAD and D3 (228 atoms): 856 s on 16 vCPUs (AMD EPYC).", "r²SCAN+rVV10 potentials and edges of a bulk crystal in our DFT code, 2 runs (6 to 18 atoms): 7 to 13 s each on 16 vCPUs (AMD EPYC, Intel Xeon).", "HSE06 band edges of a bulk crystal in our DFT code, 2 runs (6 to 18 atoms): 6 to 14 s each on 16 vCPUs (AMD EPYC).", "r²SCAN+rVV10 relaxation of a slab in our DFT code, 4 runs (108 to 228 atoms): 145 to 3,675 s each on 16 vCPUs (AMD EPYC, Intel Xeon).", "r²SCAN+rVV10 single point of a slab in our DFT code, 3 runs (108 to 228 atoms): 46 to 284 s each on 16 vCPUs (AMD EPYC, Intel Xeon).", "r²SCAN+rVV10 single point of the table's slab in our DFT code (108 atoms): 203 s on 16 vCPUs (Intel Xeon).", "HSE06 band edges of AlAsO₄, at listed points and over the zone, in our DFT code (18 atoms): 19 s on 16 vCPUs (AMD EPYC).", "HSE06 band edges of FeP₂, at listed points and over the zone, in our DFT code (6 atoms): 11 s on 16 vCPUs (AMD EPYC)."]}